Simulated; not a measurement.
{"series": "Ordered monolayers: R = octyl; bare Ru(0001); 3.17 molecules per nm²", "what_changes": "the head", "about": "These values are gathered from the members' own records, and the series may have further members that aren't given here. A pair of members is compared in the methods that have both. The methods disagree on it if two put it in opposite orders, each by more than any stated margin, and it's otherwise too close to tell if one is within that margin. Signs are counted likewise. A percentage is null where the mean size is within the margin. Agreement between methods doesn't show that they're right.", "quantities": [{"quantity": "the energy of the equation, per molecule, in eV", "methods_and_checks": ["Plane-wave PAW DFT in VASP 6.6.1, at 0 K with no vibrations. rev-vdW-DF2 relaxed the structures, and r²SCAN+rVV10, optB88-vdW and BEEF-vdW are single points on those. These calculations missed our marks against measured monolayers, as their changes of work function are off by 69 to 87%, mostly too negative, and their energies are unchecked. A second, harder search of 55 random layers found a packing over 0.1 eV lower for 3 of them, by up to 0.3 eV (16%). It moved their changes of work function, which depend strongly on the packing, by about 0.14 eV (12%) on average, and by up to 1.6 eV."], "members": [{"member": "R–PO(OH)₂ → RPO₃* + H₂", "rev-vdW-DF2": -2.37, "r²SCAN+rVV10": -2.59, "optB88-vdW": -2.68, "BEEF-vdW": -1.89}, {"member": "R–PO(OH)₂ → RPO₃H* + ½ H₂", "rev-vdW-DF2": -2.58, "r²SCAN+rVV10": -2.86, "optB88-vdW": -2.88, "BEEF-vdW": -2.03}, {"member": "R–SO₃H → RSO₃* + ½ H₂", "rev-vdW-DF2": -2.27, "r²SCAN+rVV10": -2.57, "optB88-vdW": -2.56, "BEEF-vdW": -1.83}], "agreement": {"margin": 0.1, "all methods": {"on_each_member's_sign": {"agree": 3, "disagree": 0}, "on_each_pair's_order": {"agree": 2, "disagree": 0, "too_close_to_tell": 1}}, "r²SCAN+rVV10 against rev-vdW-DF2": {"on_each_member's_sign": {"agree": 3, "disagree": 0}, "on_each_pair's_order": {"agree": 2, "disagree": 0, "too_close_to_tell": 1}, "mean_difference": -0.267, "mean_absolute_difference_as_percent_of_the_mean_size": 11.1, "mean_absolute_difference_in_changes_between_members_as_percent_of_their_mean_size": 25.8}, "optB88-vdW against rev-vdW-DF2": {"on_each_member's_sign": {"agree": 3, "disagree": 0}, "on_each_pair's_order": {"agree": 2, "disagree": 0, "too_close_to_tell": 1}, "mean_difference": -0.3, "mean_absolute_difference_as_percent_of_the_mean_size": 12.5, "mean_absolute_difference_in_changes_between_members_as_percent_of_their_mean_size": 6.5}, "BEEF-vdW against rev-vdW-DF2": {"on_each_member's_sign": {"agree": 3, "disagree": 0}, "on_each_pair's_order": {"agree": 2, "disagree": 0, "too_close_to_tell": 1}, "mean_difference": 0.49, "mean_absolute_difference_as_percent_of_the_mean_size": 20.4, "mean_absolute_difference_in_changes_between_members_as_percent_of_their_mean_size": 35.5}}}, {"quantity": "the change of work function, in eV", "methods_and_checks": ["Plane-wave PAW DFT in VASP 6.6.1, at 0 K with no vibrations. rev-vdW-DF2 relaxed the structures, and r²SCAN+rVV10, optB88-vdW and BEEF-vdW are single points on those. These calculations missed our marks against measured monolayers, as their changes of work function are off by 69 to 87%, mostly too negative, and their energies are unchecked. A second, harder search of 55 random layers found a packing over 0.1 eV lower for 3 of them, by up to 0.3 eV (16%). It moved their changes of work function, which depend strongly on the packing, by about 0.14 eV (12%) on average, and by up to 1.6 eV."], "members": [{"member": "R–PO(OH)₂ → RPO₃* + H₂", "rev-vdW-DF2": -0.99, "r²SCAN+rVV10": -0.9, "optB88-vdW": -0.92, "BEEF-vdW": -0.76}, {"member": "R–PO(OH)₂ → RPO₃H* + ½ H₂", "rev-vdW-DF2": -2.1, "r²SCAN+rVV10": -2.1, "optB88-vdW": -2.07, "BEEF-vdW": -1.91}, {"member": "R–SO₃H → RSO₃* + ½ H₂", "rev-vdW-DF2": -2.49, "r²SCAN+rVV10": -2.5, "optB88-vdW": -2.45, "BEEF-vdW": -2.29}], "agreement": {"margin": 0.3, "all methods": {"on_each_member's_sign": {"agree": 3, "disagree": 0}, "on_each_pair's_order": {"agree": 3, "disagree": 0}}, "r²SCAN+rVV10 against rev-vdW-DF2": {"on_each_member's_sign": {"agree": 3, "disagree": 0}, "on_each_pair's_order": {"agree": 3, "disagree": 0}, "mean_difference": 0.0267, "mean_absolute_difference_as_percent_of_the_mean_size": 1.8, "mean_absolute_difference_in_changes_between_members_as_percent_of_their_mean_size": 6.7}, "optB88-vdW against rev-vdW-DF2": {"on_each_member's_sign": {"agree": 3, "disagree": 0}, "on_each_pair's_order": {"agree": 3, "disagree": 0}, "mean_difference": 0.0467, "mean_absolute_difference_as_percent_of_the_mean_size": 2.5, "mean_absolute_difference_in_changes_between_members_as_percent_of_their_mean_size": 2.7}, "BEEF-vdW against rev-vdW-DF2": {"on_each_member's_sign": {"agree": 3, "disagree": 0}, "on_each_pair's_order": {"agree": 3, "disagree": 0}, "mean_difference": 0.207, "mean_absolute_difference_as_percent_of_the_mean_size": 11.1, "mean_absolute_difference_in_changes_between_members_as_percent_of_their_mean_size": 2.7}}}]}